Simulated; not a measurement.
{"formula": "MgS2O6F2", "space_group": "P-3", "property": "effective masses", "method": {"name": "r²SCAN+rVV10 without spin–orbit coupling or phonons, as the bare bands' conductivity masses, averaged over each edge's carriers at 300 K", "program": "The DFT code and BoltzTraP2 26.3.1", "known_error": "We have no test on bands as narrow as its holes', whose masses depend strongly on the functional, and whose real carriers often hop as small polarons, while in our tests the electrons' masses of 12 semiconductors were 8% off HSE06's."}, "notes": ["A carrier's mass is the harmonic mean over directions.", "The distance to the next band is the least at one k-point, among the states within 0.1 eV of the edge.", "Values are capped at 50 mₑ. A heavier mass is only rough, and the interpolation's noise can make it far too light.", "The remaining notes are on the crystal's structure and ground state.", "The gap in r²SCAN+rVV10 is typically 20 to 30% too narrow, by our tests."], "structure": {"cell": {"a": 5.038, "c": 6.515}, "sites": [["Mg", "1a", 0, 0, 0], ["S", "2d", "1/3", "2/3", 0.2345], ["O", "6g", 0.0851, 0.3654, 0.1827], ["F", "2d", "1/3", "2/3", 0.4734]], "relaxed_in": "r²SCAN+rVV10", "starting_structure": "a guess, made by putting other elements into another crystal's structure, and relaxing or resizing it with learned potentials"}, "values": {"electron_mass_mₑ": 0.6, "electron_masses_by_direction_mₑ": {"in the ab plane": 0.6, "along c": 0.62}, "electron_density_of_states_mass_mₑ": 0.6, "effective_density_of_conduction_states_at_300_K_per_cm3": 1.2e+19, "conduction_bottom_at": "Γ", "distance_to_the_next_conduction_band_eV": 1.61, "hole_mass_mₑ": 14, "hole_masses_by_direction_mₑ": {"in the ab plane": 9.4, "along c": "over 50"}, "hole_density_of_states_mass_mₑ": 32, "effective_density_of_valence_states_at_300_K_per_cm3": 4.5e+21, "valence_top_at": "L", "distance_to_the_next_valence_band_eV": 0.0}, "ground_state": {"method": "r²SCAN+rVV10", "program": "dft", "energy_above_hull_meV_per_atom": 0, "magnetic_order": "none"}, "notes_on_the_results": {"notes": ["Holes, whose edge lies at L: 9.40 mₑ in the ab plane and 130 along c, with a harmonic mean of 13.6. Their density-of-states mass, with all bands and valleys, is 31.8 mₑ. At the edge's own wavevector, the next band lies 0.03 eV lower. Among the states within 0.1 eV of the edge, that vertical distance falls to zero."]}, "run_times": {"this_property": ["r²SCAN+rVV10 single point with band energies (11 atoms, 81 k-points, bands at 68 k-points): 9 s on 4 vCPUs (AMD EPYC).", "r²SCAN+rVV10 single point with band energies, 4 runs (11 atoms, 81 k-points): from 6 s (bands at 94 k-points) to 11 s (bands at 302 k-points) on 16 vCPUs (AMD EPYC), summing to 33 s.", "BoltzTraP2, band interpolation and Boltzmann transport (11 atoms, 3 bands, 424 irreducible k-points): 5 s on 4 vCPUs (Intel Xeon).", "Together these used 9.7 vCPU-minutes."]}}